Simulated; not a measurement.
{"material": "R-3c Ba₃W₂O₉(11-23) on R-3c PrAlO₃(11-20)", "family": "junctions of semiconductors and insulators", "design": {"substrate": "PrAlO3", "film": "Ba3W2O9", "fit": 1}, "method": "One abrupt interface between two stoichiometric slabs in vacuum, at 0 K, with the film strained to the substrate. Indices are on the axes of each space group's standard setting. Each crystal was relaxed beforehand in r²SCAN+rVV10 in VASP. The learned potential PET-MAD ranked its faces and endings, and with D3 chose the arrangement, and but for magnetic metals and some other magnets set the film's thinning and inner displacements and each slab's far face, which DFT holds as they are. r²SCAN+rVV10 in our DFT code (PAW, 480 eV, dipole correction) relaxed up to 6 Å on each side of the interface, and the same atoms of each slab alone, for up to three pairs of endings. The values are those of the pair with the highest work of separation less the cost of its two cuts, which is the potential's less what the bare slabs gain in DFT. Band edges are those of the unstrained bulk crystals in HSE06, plus any spin–orbit shift from r²SCAN in VASP, lined up by the atoms' potentials in each slab's middle, and followed to the interface along any field there.", "check_against_measurements": {"summary": "The valence offsets were compared with published measurements on 103 pairs, whatever face was measured, and the conduction offsets on 40, many of them derived from measured gaps. They were 0.91 and 0.93 eV off (root mean square). Half of the valence offsets were within 0.38 eV, but 19 missed by over 1 eV, and the worst by 3.9 eV. Sorted afterwards, those with a face that is said to be made neutral by a partly filled plane, or with a warning of a field, did no better than predicting no change, and those with a gap of over 6 eV were about 1.2 eV off. The work and the dipole are unchecked. About a fifth of the library was added after this comparison: most of its magnets, ordered alloys and semimetals, every crystal of over 24 atoms, and those with Pr, Nd or a noble gas.", "properties": {"valence offset": {"bar": "missed, with a mean error in a change of 0.92 eV, against a bar of 0.35 and 1.76 for predicting no change", "least_change_taken_as_resolved": "0.95 eV"}, "conduction offset": {"bar": "missed, with a mean error in a change of 0.70 eV, against a bar of 0.35 and 1.42 for predicting no change", "least_change_taken_as_resolved": "0.95 eV"}}}, "warnings": ["The 4f electrons of Pr are held in the core, as for a trivalent atom, by pslibrary's PAW files with an added f projector that was set by agreement with VASP.", "In real PrAlO₃, 4f levels can lie inside this gap, which may then be narrower by over 1 eV, with a higher valence edge, and neither code has them.", "Only those faces of Ba₃W₂O₉ that have small cells were tried, so it may have one of lower energy.", "Nothing tests how far the two crystals would react in time, or whether this interface could be grown. Other faces, endings or oxygen contents can give very different values."], "caution": "Some of these results are doubtful; see the notes after them.", "substrate": {"formula": "PrAlO3", "space_group": "R-3c", "lattice_lengths_A": [5.335, 5.335, 12.949], "face": "(11-20)", "cells_in_the_ending": 1, "outer_planes_before_relaxing": "O₂, Pr₂Al₂O at 1.4 Å, O at 1.7 Å, O₄ at 2.8 Å (the cut goes through a plane of O₄, and leaves it partly filled, with O₂)", "on_the_relaxed_bare_face": "each element's outermost atom lies at a depth of 0.0 Å for O, 1.0 Å for Pr and 1.1 Å for Al", "hse06_gap_eV": 5.44, "r2scan_rvv10_gap_without_spin_orbit_coupling_eV": 4.48, "spin_orbit_coupling_included": true, "bare_ionisation_energy_eV": 7.78, "bare_electron_affinity_eV": 2.33}, "film": {"formula": "Ba3W2O9", "space_group": "R-3c", "lattice_lengths_A": [10.1, 10.1, 13.839], "face": "(11-23)", "cells_in_the_ending": 1, "outer_planes_before_relaxing": "O, WO₅ at 0.7 Å, Ba₃WO₃ at 1.8 Å, Ba₃WO₃ at 2.3 Å (the cut goes through a plane of WO₆, and leaves it partly filled, with O)", "on_the_relaxed_bare_face": "each element's outermost atom lies at a depth of 0.0 Å for O, 1.1 Å for W and 1.5 Å for Ba", "note": "The lattice lengths are the unstrained crystal's, and the bare levels the strained film's.", "hse06_gap_eV": 4.92, "r2scan_rvv10_gap_without_spin_orbit_coupling_eV": 3.89, "spin_orbit_coupling_included": true, "bare_ionisation_energy_eV": 7.37, "bare_electron_affinity_eV": 2.44}, "fit": "1 cell of Ba₃W₂O₉(11-23) on 3 of PrAlO₃(11-20), with [01-1-1] along [2-201], in 119.6 Å² and 378 atoms; the film is strained by +1.8% and −1.8% in the plane and +0.4% along its normal", "values": {"valence_offset_eV": -0.74, "conduction_offset_eV": -1.26, "work_of_separation_J_per_m2": 1.31, "shortest_distance_across_A": 1.83, "interface_dipole_eV": -1.15, "alignment": "staggered (type II), with the lower conduction edge in Ba₃W₂O₉ and the higher valence edge in PrAlO₃"}, "standard_errors": {"work_of_separation_J_per_m2": 0.1, "valence_offset_eV": 0.01, "conduction_offset_eV": 0.01, "interface_dipole_eV": 0.04, "shortest_distance_across_A": 0.03}, "definitions": {"valence_offset_eV": "The film's valence edge less the substrate's.", "conduction_offset_eV": "The film's conduction edge less the substrate's.", "work_of_separation_J_per_m2": "The energy to part the interface into two relaxed slabs, with the film still strained.", "shortest_distance_across_A": "The shortest distance between an atom of the substrate and one of the film.", "interface_dipole_eV": "How far joining raises the film's levels against the substrate's, from where a common vacuum level puts them.", "standard_errors": "Rough allowances for tied endings, a field in a slab, charge in r²SCAN's bands or a semimetal's gap on the k-mesh. They aren't statistical, and leave out the method's own error."}, "search": ["the learned potential PET-MAD, with D3's dispersion, relaxed 30 placings of 2 pairs of endings, and has a work of separation of 1.40 J/m² for this one", "PrAlO₃ ends, before relaxing and in one cell of its face, in O₂, Pr₂Al₂O at 1.4 Å, O at 1.7 Å, O₄ at 2.8 Å (the cut goes through a plane of O₄, and leaves it partly filled, with O₂)", "Ba₃W₂O₉ ends, before relaxing and in one cell of its face, in O, WO₅ at 0.7 Å, Ba₃WO₃ at 1.8 Å, Ba₃WO₃ at 2.3 Å (the cut goes through a plane of WO₆, and leaves it partly filled, with O)", "the potential has no spin, and was given La in place of Pr"], "other_endings": ["in the same DFT with PrAlO₃ ending in O₂, Pr₂Al₂O at 1.2 Å, O at 1.4 Å, O₄ at 2.6 Å (the cut goes through a plane of O₄, and leaves it partly filled, with O₂), which ranks 0.03 J/m² behind: valence offset −0.72 eV, conduction offset −1.24 eV, dipole −1.23 eV and work of separation 1.11 J/m², with a bare ionisation energy of 7.88 eV for PrAlO₃ and O–Al nearest across (its joined cell's furthest atom, of O, moved 2.69 Å; less sure, for a rearranged joined cell)", "another pair of endings ties with the first, in this ranking or in the potential's alone, so its values could have come first"], "bonding": "shortest distance across 1.83 Å (O–Al, the film's atom first); contacts within 1.17 times their covalent radii and 0.7 Å of both atoms' shortest: O–Al 2.5 per nm² at 1.83–1.90 Å, W–O 1.7 per nm² at 2.12–2.20 Å, O–Pr 5.0 per nm² at 2.49–2.86 Å, Ba–O 5.0 per nm² at 2.51–3.06 Å", "structure": {"cell_A": [[-0.065, 7.521, 0.0], [-15.907, 0.0, 0.0], [0.0, 0.0, 53.76]], "symbols": "O O O Pr Pr Al Al O O O O O O Pr Pr Al Al O O O O O O Pr Pr Al Al O O O O O O Pr Pr Al Al O O O O O O Pr Pr Al Al O O O O O O Pr Pr Al Al O O O O O O Pr Pr Al Al O O O O O O Pr Pr Al Al O O O O O O Pr Pr Al Al O O O O O O Pr Pr Al Al O O O O O O Pr Pr Al Al O O O O O O Pr Pr Al Al O O O O O O Pr Pr Al Al O O O O O O Pr Pr Al Al O O O O O O Pr Pr Al Al O O O O O O Pr Pr Al Al O O O O O O Pr Pr Al Al O O O O O O Pr Pr Al Al O O O O O O Pr Pr Al Al O O O O O O Pr Pr Al Al O O O O O O Pr Pr Al Al O O O O W O O O O O Ba O Ba Ba W O O O O W Ba Ba O Ba O O O O O O W W O O O O O O Ba O Ba Ba W O O O O W Ba Ba O Ba O O O O O O W W O O O O O O Ba O Ba Ba W O O O O W Ba Ba O Ba O O O O O O W W O O O O O O Ba O Ba Ba W O O O O W Ba Ba O Ba O O O O O O W W O O O O O O Ba O Ba Ba W O O O O W Ba Ba O Ba O O O O O O W W O O O O O O Ba O Ba Ba W O O O O W Ba Ba O Ba O O O O O W O", "substrate_atoms": 210, "positions_from_the_learned_potential_A": [[-8.95, 0.03, 6.51], [-9.01, 3.76, 6.56], [-10.83, 5.65, 7.33], [-8.05, 5.66, 7.48], [-8.02, 1.89, 7.51], [-10.5, 7.49, 7.61], [-10.49, 3.8, 7.64], [-10.73, 1.87, 7.55], [-6.74, 3.83, 8.73], [-9.39, 7.39, 9.03], [-6.7, 7.47, 8.83], [-9.44, 3.87, 9.11], [-7.99, 1.88, 10.09], [-10.63, 1.87, 10.24], [-10.69, 5.66, 10.27], [-7.97, 3.75, 10.25], [-7.96, 0.01, 10.25], [-7.95, 5.64, 10.41], [-9.31, 0.13, 11.58], [-6.55, 3.62, 11.49], [-9.2, 3.64, 11.73], [-6.66, 0.13, 11.63], [-10.65, 5.64, 12.72], [-8.0, 5.64, 12.94], [-7.97, 1.88, 12.94], [-10.67, 7.52, 12.94], [-10.64, 3.76, 12.94], [-10.62, 1.88, 13.16], [-6.77, 3.92, 14.16], [-9.23, 7.37, 14.16], [-6.58, 7.37, 14.38], [-9.42, 3.92, 14.38], [-7.97, 1.88, 15.39], [-10.62, 1.88, 15.61], [-10.65, 5.64, 15.61], [-7.99, 3.76, 15.61], [-8.02, 7.52, 15.61], [-8.0, 5.64, 15.83], [-9.39, 0.16, 16.83], [-6.55, 3.61, 16.83], [-9.2, 3.61, 17.05], [-6.74, 0.16, 17.05], [-10.65, 5.64, 18.05], [-8.0, 5.64, 18.27], [-7.97, 1.88, 18.27], [-10.67, 7.52, 18.27], [-10.64, 3.76, 18.27], [-10.62, 1.88, 18.49], [-6.7, 3.91, 19.58], [-9.22, 7.39, 19.47], [-6.6, 7.37, 19.7], [-9.36, 3.9, 19.66], [-7.91, 1.89, 20.76], [-10.66, 1.95, 20.99], [-10.64, 5.61, 21.01], [-8.0, 3.78, 21.0], [-8.01, 7.52, 20.95], [-8.03, 5.65, 21.16], [-9.38, 0.17, 22.08], [-6.67, 3.68, 22.37], [-9.36, 3.6, 22.29], [-6.69, 0.13, 22.42], [-10.6, 5.69, 23.53], [-8.05, 5.7, 23.84], [-7.95, 1.86, 23.76], [-10.47, 0.08, 23.48], [-10.52, 3.71, 23.78], [-5.44, 2.0, 23.91], [-9.17, 0.07, 24.71], [-8.94, 3.73, 24.85], [-3.65, 0.03, 6.51], [-3.7, 3.76, 6.56], [-5.52, 5.65, 7.33], [-2.75, 5.66, 7.48], [-2.72, 1.89, 7.51], [-5.19, 7.49, 7.61], [-5.19, 3.8, 7.64], [-5.43, 1.87, 7.55], [-1.44, 3.83, 8.73], [-4.09, 7.39, 9.03], [-1.39, 7.47, 8.83], [-4.14, 3.87, 9.11], [-2.69, 1.88, 10.09], [-5.33, 1.87, 10.24], [-5.39, 5.66, 10.27], [-2.67, 3.75, 10.25], [-2.66, 0.01, 10.25], [-2.65, 5.64, 10.41], [-4.01, 0.13, 11.58], [-1.25, 3.62, 11.49], [-3.89, 3.64, 11.73], [-1.36, 0.13, 11.63], [-5.35, 5.64, 12.72], [-2.7, 5.64, 12.94], [-2.67, 1.88, 12.94], [-5.37, 7.52, 12.94], [-5.33, 3.76, 12.94], [-5.32, 1.88, 13.16], [-1.47, 3.92, 14.16], [-3.93, 7.37, 14.16], [-1.28, 7.37, 14.38], [-4.12, 3.92, 14.38], [-2.67, 1.88, 15.39], [-5.32, 1.88, 15.61], [-5.35, 5.64, 15.61], [-2.68, 3.76, 15.61], [-2.72, 7.52, 15.61], [-2.7, 5.64, 15.83], [-4.09, 0.16, 16.83], [-1.25, 3.61, 16.83], [-3.9, 3.61, 17.05], [-1.44, 0.16, 17.05], [-5.35, 5.64, 18.05], [-2.7, 5.64, 18.27], [-2.67, 1.88, 18.27], [-5.37, 7.52, 18.27], [-5.33, 3.76, 18.27], [-5.32, 1.88, 18.49], [-1.39, 3.9, 19.56], [-3.96, 7.38, 19.51], [-1.32, 7.36, 19.66], [-4.03, 3.93, 19.61], [-2.65, 1.87, 20.7], [-5.36, 1.87, 20.96], [-5.37, 5.65, 20.99], [-2.69, 3.76, 20.94], [-2.72, 7.52, 20.94], [-2.71, 5.65, 21.15], [-4.07, 0.15, 22.2], [-1.39, 3.59, 22.32], [-4.04, 3.57, 22.14], [-1.38, 0.17, 22.33], [-5.37, 5.6, 23.48], [-2.76, 5.74, 23.7], [-2.71, 1.85, 23.72], [-5.23, 0.04, 23.7], [-5.15, 3.76, 23.51], [-0.18, 1.97, 23.95], [-3.82, 7.51, 24.8], [-3.74, 3.87, 24.72], [-14.26, 0.03, 6.51], [-14.31, 3.76, 6.56], [-0.22, 5.65, 7.33], [-13.35, 5.66, 7.48], [-13.33, 1.89, 7.51], [-15.8, 7.49, 7.61], [-15.79, 3.8, 7.64], [-0.13, 1.87, 7.55], [-12.04, 3.83, 8.73], [-14.69, 7.39, 9.03], [-12.0, 7.47, 8.83], [-14.74, 3.87, 9.11], [-13.29, 1.88, 10.09], [-0.03, 1.87, 10.24], [-0.09, 5.66, 10.27], [-13.28, 3.75, 10.25], [-13.26, 0.01, 10.25], [-13.25, 5.64, 10.41], [-14.61, 0.13, 11.58], [-11.86, 3.62, 11.49], [-14.5, 3.64, 11.73], [-11.96, 0.13, 11.63], [-15.96, 5.64, 12.72], [-13.3, 5.64, 12.94], [-13.27, 1.88, 12.94], [-15.97, 7.52, 12.94], [-15.94, 3.76, 12.94], [-15.92, 1.88, 13.16], [-12.07, 3.92, 14.16], [-14.54, 7.37, 14.16], [-11.88, 7.37, 14.38], [-14.72, 3.92, 14.38], [-13.27, 1.88, 15.39], [-15.92, 1.88, 15.61], [-15.96, 5.64, 15.61], [-13.29, 3.76, 15.61], [-13.32, 7.52, 15.61], [-13.3, 5.64, 15.83], [-14.69, 0.16, 16.83], [-11.85, 3.61, 16.83], [-14.5, 3.61, 17.05], [-12.04, 0.16, 17.05], [-15.96, 5.64, 18.05], [-13.3, 5.64, 18.27], [-13.27, 1.88, 18.27], [-15.97, 7.52, 18.27], [-15.94, 3.76, 18.27], [-15.92, 1.88, 18.49], [-12.0, 3.92, 19.57], [-14.56, 7.4, 19.51], [-11.89, 7.33, 19.72], [-14.64, 3.9, 19.61], [-13.16, 1.87, 20.71], [-0.05, 1.85, 20.92], [-15.94, 5.64, 20.87], [-13.29, 3.76, 20.97], [-13.3, 7.52, 21.0], [-13.38, 5.64, 21.16], [-14.67, 0.2, 22.18], [-12.0, 3.73, 22.38], [-14.63, 3.43, 22.16], [-12.04, 0.08, 22.5], [-0.14, 5.59, 23.24], [-13.13, 5.69, 23.81], [-13.33, 2.06, 23.88], [-15.93, 7.38, 23.49], [-15.82, 3.79, 23.42], [-10.81, 1.86, 23.78], [-14.55, 0.05, 24.85], [-14.53, 4.12, 24.63], [-2.39, 6.64, 47.25], [-2.02, 5.31, 46.13], [-0.27, 5.0, 46.0], [-3.0, 3.85, 46.36], [-13.48, 6.06, 45.95], [-10.8, 7.34, 45.74], [-5.43, 2.29, 45.53], [-3.23, 1.21, 45.74], [-6.57, 7.39, 45.16], [-8.72, 5.92, 44.56], [-14.04, 3.61, 44.84], [-12.22, 6.69, 44.87], [-0.71, 1.98, 44.74], [-11.46, 4.81, 44.65], [-7.92, 2.91, 44.83], [-2.53, 6.03, 44.57], [-6.76, 1.52, 44.43], [-10.29, 2.0, 44.04], [-4.95, 4.48, 44.2], [-12.94, 0.75, 44.35], [-15.61, 7.01, 44.05], [-13.36, 5.76, 43.24], [-11.03, 6.78, 43.08], [-8.2, 0.77, 43.36], [-5.8, 2.07, 42.96], [-0.23, 4.24, 43.08], [-2.81, 3.14, 43.23], [-1.07, 2.62, 43.09], [-11.6, 4.89, 42.58], [-9.85, 4.38, 42.5], [-12.47, 3.28, 42.61], [-7.06, 5.51, 42.48], [-4.53, 6.77, 42.39], [-15.24, 1.77, 42.39], [-1.65, 0.76, 42.45], [-12.91, 0.45, 41.45], [-15.66, 6.8, 41.35], [-2.36, 5.42, 41.25], [-7.63, 2.96, 41.32], [-5.87, 6.24, 41.31], [-10.29, 1.68, 41.27], [-5.0, 4.35, 41.2], [-1.23, 2.77, 40.99], [-11.92, 5.45, 40.89], [-0.41, 0.86, 40.83], [-3.91, 1.67, 41.01], [-14.51, 4.08, 40.79], [-6.57, 0.28, 40.79], [-9.25, 6.69, 40.74], [-6.9, 5.33, 39.73], [-4.57, 6.37, 39.71], [-1.73, 0.32, 39.72], [-15.07, 1.54, 39.7], [-9.71, 3.91, 39.6], [-12.32, 2.74, 39.62], [-10.56, 2.31, 39.59], [-5.13, 4.45, 39.12], [-3.38, 4.02, 39.09], [-5.98, 2.85, 39.11], [-0.62, 5.22, 39.02], [-13.96, 6.43, 39.0], [-8.8, 1.43, 38.99], [-11.13, 0.39, 39.01], [-6.42, 0.08, 37.97], [-9.17, 6.45, 37.95], [-11.8, 5.11, 37.91], [-1.14, 2.66, 37.94], [-15.29, 5.9, 37.89], [-3.79, 1.34, 37.86], [-14.45, 4.01, 37.79], [-10.64, 2.4, 37.51], [-5.4, 5.07, 37.44], [-9.81, 0.51, 37.41], [-13.3, 1.3, 37.4], [-8.05, 3.76, 37.37], [-0.08, 7.48, 37.35], [-2.77, 6.35, 37.34], [-0.39, 4.99, 36.31], [-13.96, 6.02, 36.29], [-11.19, 7.5, 36.3], [-8.56, 1.19, 36.28], [-3.2, 3.57, 36.18], [-5.81, 2.39, 36.2], [-4.05, 1.96, 36.17], [-14.53, 4.11, 35.7], [-12.77, 3.67, 35.67], [-15.38, 2.5, 35.69], [-10.02, 4.87, 35.6], [-7.45, 6.09, 35.58], [-2.29, 1.08, 35.57], [-4.61, 0.04, 35.59], [-15.88, 7.26, 34.55], [-2.66, 6.11, 34.53], [-5.28, 4.77, 34.49], [-10.54, 2.32, 34.52], [-8.77, 5.56, 34.47], [-13.19, 1.0, 34.44], [-7.94, 3.67, 34.37], [-4.13, 2.06, 34.09], [-14.79, 4.73, 34.02], [-3.3, 0.16, 33.99], [-6.79, 0.96, 33.98], [-1.54, 3.41, 33.95], [-9.47, 7.14, 33.93], [-12.17, 6.0, 33.92], [-9.78, 4.64, 32.89], [-7.45, 5.68, 32.87], [-4.68, 7.16, 32.88], [-2.05, 0.85, 32.86], [-12.6, 3.22, 32.76], [-15.2, 2.05, 32.78], [-13.45, 1.62, 32.75], [-8.02, 3.76, 32.28], [-6.26, 3.33, 32.25], [-8.87, 2.16, 32.28], [-3.51, 4.53, 32.18], [-0.94, 5.74, 32.16], [-11.68, 0.74, 32.15], [-14.08, 7.22, 32.17], [-9.29, 6.97, 31.21], [-12.01, 5.63, 31.11], [-14.78, 4.39, 31.07], [-4.05, 2.02, 31.15], [-2.3, 5.28, 31.06], [-6.46, 0.61, 30.8], [-1.48, 3.34, 30.92], [-13.51, 1.71, 30.66], [-8.34, 4.38, 30.6], [-12.73, 7.22, 30.66], [-0.33, 0.64, 30.6], [-10.94, 3.05, 30.53], [-3.04, 6.85, 30.53], [-5.67, 5.58, 30.41], [-3.37, 4.36, 29.51], [-0.99, 5.39, 29.51], [-14.04, 6.74, 29.52], [-11.4, 0.36, 29.52], [-6.15, 2.83, 29.09], [-8.67, 1.6, 29.39], [-6.92, 1.19, 29.15], [-1.61, 3.49, 28.87], [-15.78, 2.97, 28.82], [-2.49, 1.9, 28.8], [-13.18, 4.13, 28.08], [-10.49, 5.23, 27.98], [-5.27, 0.4, 28.17], [-7.5, 6.77, 28.71], [-2.92, 6.84, 27.62], [-5.39, 5.54, 27.11], [-8.42, 3.72, 27.54], [-13.44, 1.45, 28.03], [-11.78, 4.45, 26.99], [-0.07, 0.21, 27.49], [-11.03, 2.73, 27.37], [-7.35, 1.24, 27.1], [-1.88, 4.31, 27.27], [-6.58, 6.88, 26.88], [-9.93, 0.17, 27.15], [-4.4, 2.89, 26.95], [-12.39, 6.09, 26.29], [-15.25, 5.22, 26.88], [-11.83, 3.87, 25.14], [-8.03, 5.89, 26.41], [-6.45, 7.39, 25.12], [-14.79, 2.31, 26.22], [-1.8, 1.92, 26.11], [-0.21, 1.12, 25.92], [-1.16, 7.18, 24.98]], "relaxed_positions_A": [[-8.95, 0.03, 6.51], [-9.01, 3.76, 6.56], [-10.83, 5.65, 7.33], [-8.05, 5.66, 7.48], [-8.02, 1.89, 7.51], [-10.5, 7.49, 7.61], [-10.49, 3.8, 7.64], [-10.73, 1.87, 7.55], [-6.74, 3.83, 8.73], [-9.39, 7.39, 9.03], [-6.7, 7.47, 8.83], [-9.44, 3.87, 9.11], [-7.99, 1.88, 10.09], [-10.63, 1.87, 10.24], [-10.69, 5.66, 10.27], [-7.97, 3.75, 10.25], [-7.96, 0.01, 10.25], [-7.95, 5.64, 10.41], [-9.31, 0.13, 11.58], [-6.55, 3.62, 11.49], [-9.2, 3.64, 11.73], [-6.66, 0.13, 11.63], [-10.65, 5.64, 12.72], [-8.0, 5.64, 12.94], [-7.97, 1.88, 12.94], [-10.67, 7.52, 12.94], [-10.64, 3.76, 12.94], [-10.62, 1.88, 13.16], [-6.77, 3.92, 14.16], [-9.23, 7.37, 14.16], [-6.58, 7.37, 14.38], [-9.42, 3.92, 14.38], [-7.97, 1.88, 15.39], [-10.62, 1.88, 15.61], [-10.65, 5.64, 15.61], [-7.99, 3.76, 15.61], [-8.02, 7.52, 15.61], [-8.0, 5.64, 15.83], [-9.39, 0.16, 16.83], [-6.55, 3.61, 16.83], [-9.2, 3.61, 17.05], [-6.74, 0.16, 17.05], [-10.65, 5.64, 18.05], [-8.0, 5.64, 18.27], [-7.97, 1.88, 18.27], [-10.67, 7.52, 18.27], [-10.64, 3.76, 18.27], [-10.62, 1.88, 18.49], [-6.72, 3.94, 19.58], [-9.2, 7.38, 19.47], [-6.59, 7.34, 19.73], [-9.38, 3.92, 19.69], [-7.89, 1.89, 20.74], [-10.67, 1.96, 20.96], [-10.63, 5.61, 20.99], [-8.0, 3.78, 21.0], [-8.0, 7.52, 20.95], [-8.05, 5.65, 21.24], [-9.4, 0.22, 22.06], [-6.63, 3.65, 22.33], [-9.33, 3.54, 22.31], [-6.68, 0.16, 22.44], [-10.58, 5.69, 23.51], [-8.04, 5.72, 23.8], [-7.95, 1.89, 23.67], [-10.46, 0.1, 23.48], [-10.5, 3.69, 23.79], [-5.48, 2.05, 24.05], [-9.13, 0.08, 24.67], [-8.92, 3.74, 24.86], [-3.65, 0.03, 6.51], [-3.7, 3.76, 6.56], [-5.52, 5.65, 7.33], [-2.75, 5.66, 7.48], [-2.72, 1.89, 7.51], [-5.19, 7.49, 7.61], [-5.19, 3.8, 7.64], [-5.43, 1.87, 7.55], [-1.44, 3.83, 8.73], [-4.09, 7.39, 9.03], [-1.39, 7.47, 8.83], [-4.14, 3.87, 9.11], [-2.69, 1.88, 10.09], [-5.33, 1.87, 10.24], [-5.39, 5.66, 10.27], [-2.67, 3.75, 10.25], [-2.66, 0.01, 10.25], [-2.65, 5.64, 10.41], [-4.01, 0.13, 11.58], [-1.25, 3.62, 11.49], [-3.89, 3.64, 11.73], [-1.36, 0.13, 11.63], [-5.35, 5.64, 12.72], [-2.7, 5.64, 12.94], [-2.67, 1.88, 12.94], [-5.37, 7.52, 12.94], [-5.33, 3.76, 12.94], [-5.32, 1.88, 13.16], [-1.47, 3.92, 14.16], [-3.93, 7.37, 14.16], [-1.28, 7.37, 14.38], [-4.12, 3.92, 14.38], [-2.67, 1.88, 15.39], [-5.32, 1.88, 15.61], [-5.35, 5.64, 15.61], [-2.68, 3.76, 15.61], [-2.72, 7.52, 15.61], [-2.7, 5.64, 15.83], [-4.09, 0.16, 16.83], [-1.25, 3.61, 16.83], [-3.9, 3.61, 17.05], [-1.44, 0.16, 17.05], [-5.35, 5.64, 18.05], [-2.7, 5.64, 18.27], [-2.67, 1.88, 18.27], [-5.37, 7.52, 18.27], [-5.33, 3.76, 18.27], [-5.32, 1.88, 18.49], [-1.41, 3.94, 19.56], [-3.95, 7.37, 19.52], [-1.31, 7.32, 19.68], [-4.06, 3.94, 19.64], [-2.61, 1.87, 20.67], [-5.36, 1.87, 20.93], [-5.37, 5.64, 20.97], [-2.69, 3.75, 20.94], [-2.72, 7.53, 20.94], [-2.75, 5.65, 21.21], [-4.06, 0.22, 22.23], [-1.36, 3.57, 22.3], [-4.0, 3.47, 22.17], [-1.39, 0.19, 22.34], [-5.34, 5.6, 23.44], [-2.74, 5.77, 23.64], [-2.69, 1.87, 23.68], [-5.22, 0.04, 23.71], [-5.13, 3.76, 23.51], [-0.2, 1.95, 23.97], [-3.81, 7.52, 24.82], [-3.69, 3.9, 24.7], [-14.26, 0.03, 6.51], [-14.31, 3.76, 6.56], [-0.22, 5.65, 7.33], [-13.35, 5.66, 7.48], [-13.33, 1.89, 7.51], [-15.8, 7.49, 7.61], [-15.79, 3.8, 7.64], [-0.13, 1.87, 7.55], [-12.04, 3.83, 8.73], [-14.69, 7.39, 9.03], [-12.0, 7.47, 8.83], [-14.74, 3.87, 9.11], [-13.29, 1.88, 10.09], [-0.03, 1.87, 10.24], [-0.09, 5.66, 10.27], [-13.28, 3.75, 10.25], [-13.26, 0.01, 10.25], [-13.25, 5.64, 10.41], [-14.61, 0.13, 11.58], [-11.86, 3.62, 11.49], [-14.5, 3.64, 11.73], [-11.96, 0.13, 11.63], [-15.96, 5.64, 12.72], [-13.3, 5.64, 12.94], [-13.27, 1.88, 12.94], [-15.97, 7.52, 12.94], [-15.94, 3.76, 12.94], [-15.92, 1.88, 13.16], [-12.07, 3.92, 14.16], [-14.54, 7.37, 14.16], [-11.88, 7.37, 14.38], [-14.72, 3.92, 14.38], [-13.27, 1.88, 15.39], [-15.92, 1.88, 15.61], [-15.96, 5.64, 15.61], [-13.29, 3.76, 15.61], [-13.32, 7.52, 15.61], [-13.3, 5.64, 15.83], [-14.69, 0.16, 16.83], [-11.85, 3.61, 16.83], [-14.5, 3.61, 17.05], [-12.04, 0.16, 17.05], [-15.96, 5.64, 18.05], [-13.3, 5.64, 18.27], [-13.27, 1.88, 18.27], [-15.97, 7.52, 18.27], [-15.94, 3.76, 18.27], [-15.92, 1.88, 18.49], [-12.01, 3.95, 19.58], [-14.55, 7.39, 19.52], [-11.88, 7.31, 19.76], [-14.65, 3.92, 19.64], [-13.13, 1.87, 20.7], [-0.06, 1.84, 20.91], [-15.93, 5.63, 20.84], [-13.29, 3.76, 20.96], [-13.3, 7.52, 21.0], [-13.39, 5.64, 21.24], [-14.67, 0.25, 22.18], [-11.98, 3.72, 22.38], [-14.62, 3.37, 22.17], [-12.05, 0.1, 22.53], [-0.12, 5.58, 23.21], [-13.09, 5.68, 23.79], [-13.33, 2.04, 23.79], [-15.92, 7.37, 23.48], [-15.8, 3.79, 23.41], [-10.83, 1.85, 23.84], [-14.52, 0.04, 24.84], [-14.53, 4.11, 24.62], [-2.38, 6.6, 47.19], [-2.0, 5.28, 46.07], [-0.26, 4.97, 45.94], [-2.99, 3.81, 46.3], [-13.47, 6.03, 45.89], [-10.78, 7.3, 45.68], [-5.42, 2.26, 45.46], [-3.21, 1.17, 45.68], [-6.56, 7.35, 45.1], [-8.7, 5.89, 44.5], [-14.02, 3.57, 44.78], [-12.21, 6.65, 44.81], [-0.69, 1.94, 44.68], [-11.44, 4.77, 44.58], [-7.91, 2.87, 44.77], [-2.52, 6.0, 44.51], [-6.74, 1.49, 44.36], [-10.28, 1.96, 43.98], [-4.94, 4.44, 44.14], [-12.93, 0.72, 44.29], [-15.59, 6.97, 43.98], [-13.34, 5.73, 43.18], [-11.02, 6.74, 43.02], [-8.19, 0.74, 43.3], [-5.78, 2.03, 42.9], [-0.22, 4.2, 43.02], [-2.8, 3.1, 43.16], [-1.06, 2.58, 43.02], [-11.59, 4.85, 42.51], [-9.84, 4.35, 42.43], [-12.46, 3.25, 42.55], [-7.05, 5.47, 42.42], [-4.52, 6.73, 42.33], [-15.23, 1.74, 42.32], [-1.64, 0.73, 42.39], [-12.89, 0.42, 41.39], [-15.64, 6.76, 41.28], [-2.35, 5.38, 41.19], [-7.62, 2.92, 41.25], [-5.86, 6.21, 41.25], [-10.28, 1.64, 41.21], [-4.99, 4.32, 41.13], [-1.22, 2.73, 40.92], [-11.91, 5.42, 40.82], [-0.4, 0.82, 40.76], [-3.9, 1.64, 40.94], [-14.5, 4.04, 40.72], [-6.56, 0.24, 40.73], [-9.24, 6.66, 40.68], [-6.88, 5.29, 39.66], [-4.55, 6.33, 39.65], [-1.72, 0.29, 39.65], [-15.06, 1.5, 39.63], [-9.7, 3.87, 39.54], [-12.3, 2.7, 39.56], [-10.55, 2.27, 39.53], [-5.12, 4.41, 39.06], [-3.37, 3.98, 39.03], [-5.97, 2.81, 39.05], [-0.61, 5.18, 38.96], [-13.95, 6.4, 38.94], [-8.79, 1.39, 38.93], [-11.11, 0.35, 38.94], [-6.4, 0.04, 37.91], [-9.16, 6.41, 37.88], [-11.78, 5.08, 37.84], [-1.13, 2.63, 37.88], [-15.27, 5.86, 37.82], [-3.78, 1.3, 37.79], [-14.43, 3.97, 37.72], [-10.63, 2.36, 37.45], [-5.39, 5.03, 37.38], [-9.79, 0.47, 37.35], [-13.29, 1.27, 37.34], [-8.04, 3.72, 37.3], [-0.06, 7.44, 37.29], [-2.76, 6.31, 37.27], [-0.37, 4.95, 36.24], [-13.95, 5.99, 36.23], [-11.18, 7.46, 36.23], [-8.55, 1.16, 36.21], [-3.19, 3.53, 36.12], [-5.79, 2.35, 36.14], [-4.04, 1.93, 36.11], [-14.52, 4.07, 35.64], [-12.76, 3.64, 35.61], [-15.37, 2.47, 35.63], [-10.01, 4.84, 35.54], [-7.44, 6.05, 35.52], [-2.28, 1.05, 35.51], [-4.6, 0.0, 35.52], [-15.86, 7.22, 34.49], [-2.65, 6.07, 34.46], [-5.27, 4.73, 34.42], [-10.53, 2.28, 34.46], [-8.76, 5.52, 34.4], [-13.17, 0.96, 34.37], [-7.92, 3.63, 34.3], [-4.12, 2.02, 34.03], [-14.78, 4.69, 33.96], [-3.28, 0.13, 33.93], [-6.78, 0.92, 33.92], [-1.52, 3.38, 33.88], [-9.46, 7.1, 33.87], [-12.16, 5.96, 33.85], [-9.77, 4.6, 32.82], [-7.44, 5.64, 32.81], [-4.67, 7.12, 32.81], [-2.04, 0.81, 32.79], [-12.58, 3.19, 32.7], [-15.19, 2.01, 32.72], [-13.43, 1.58, 32.69], [-8.0, 3.72, 32.22], [-6.25, 3.29, 32.19], [-8.86, 2.12, 32.21], [-3.5, 4.49, 32.12], [-0.93, 5.71, 32.1], [-11.67, 0.7, 32.09], [-14.06, 7.18, 32.1], [-9.27, 6.92, 31.1], [-12.0, 5.59, 31.05], [-14.78, 4.33, 30.95], [-4.03, 1.98, 31.06], [-2.29, 5.25, 30.99], [-6.48, 0.58, 30.81], [-1.48, 3.29, 30.87], [-13.5, 1.66, 30.6], [-8.33, 4.34, 30.55], [-12.72, 7.18, 30.59], [-0.33, 0.6, 30.46], [-10.93, 3.02, 30.41], [-3.03, 6.82, 30.48], [-5.65, 5.53, 30.25], [-3.35, 4.32, 29.46], [-0.97, 5.34, 29.47], [-14.03, 6.69, 29.46], [-11.39, 0.33, 29.47], [-6.11, 2.79, 29.08], [-8.67, 1.6, 29.36], [-6.92, 1.16, 29.15], [-1.62, 3.44, 28.81], [-15.79, 2.92, 28.79], [-2.49, 1.84, 28.75], [-13.17, 4.09, 28.08], [-10.48, 5.2, 27.99], [-5.29, 0.32, 28.2], [-7.54, 6.74, 28.75], [-2.94, 6.82, 27.43], [-5.47, 5.45, 27.15], [-8.41, 3.68, 27.48], [-13.41, 1.4, 27.92], [-11.78, 4.44, 26.99], [-0.06, 0.19, 27.49], [-11.02, 2.71, 27.37], [-7.33, 1.18, 27.1], [-1.86, 4.27, 27.22], [-6.62, 6.83, 26.88], [-9.95, 0.16, 27.08], [-4.43, 2.8, 26.83], [-12.39, 6.1, 26.32], [-15.23, 5.2, 26.84], [-11.82, 3.89, 25.15], [-8.09, 5.91, 26.42], [-6.42, 7.29, 25.13], [-14.82, 2.3, 26.22], [-1.84, 1.85, 26.1], [-0.22, 1.1, 25.91], [-1.12, 7.11, 24.99]], "largest_force_eV_per_A": 0.027}, "notes_on_the_results": {"warnings": ["PrAlO₃'s bare levels, and so the dipole, are those of its partly filled plane, and may be far from a real surface's. So may the line-up, where the crystals hardly bond.", "Ba₃W₂O₉'s bare levels, and so the dipole, are those of its partly filled plane, and may be far from a real surface's. So may the line-up, where the crystals hardly bond.", "The joined cell has rearranged, moving an atom of O in Ba₃W₂O₉ by 1.7 Å, and another search could end elsewhere."]}, "run_times": ["structure search with the learned potential PET-MAD and D3 (378 atoms): 1,699 s on 16 vCPUs (AMD EPYC).", "r²SCAN+rVV10 potentials and edges of a bulk crystal in our DFT code, 2 runs (10 to 28 atoms): 10 to 11 s each on 16 vCPUs (AMD EPYC, Intel Xeon).", "HSE06 band edges of a bulk crystal in our DFT code (10 atoms): 59 s on 16 vCPUs (AMD EPYC).", "HSE06 band edges of a bulk crystal in our DFT code (28 atoms): 9 s on 60 vCPUs (AMD EPYC).", "r²SCAN+rVV10 relaxation of a slab in our DFT code, 6 runs (168 to 378 atoms): 325 to 4,412 s each on 16 vCPUs (Intel Xeon).", "r²SCAN+rVV10 single point of a slab in our DFT code, 2 runs (378 atoms): 582 to 692 s each on 60 vCPUs (Intel Xeon).", "r²SCAN+rVV10 single point of a slab in our DFT code, 3 runs (168 to 210 atoms): 365 to 411 s each on 16 vCPUs (Intel Xeon)."]}